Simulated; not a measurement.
{"material": "Fm-3m Li₂Se(111) on R-3c Ga₂O₃(0001)", "family": "junctions of semiconductors and insulators", "design": {"substrate": "Ga2O3 R-3c", "film": "Li2Se", "fit": 1}, "method": "One abrupt interface between two stoichiometric slabs in vacuum, at 0 K, with the film strained to the substrate. Indices are on the axes of each space group's standard setting. Each crystal was relaxed beforehand in r²SCAN+rVV10 in VASP. The learned potential PET-MAD ranked its faces and endings, and with D3 chose the arrangement, and but for magnetic metals and some other magnets set the film's thinning and inner displacements and each slab's far face, which DFT holds as they are. r²SCAN+rVV10 in our DFT code (PAW, 480 eV, dipole correction) relaxed up to 6 Å on each side of the interface, and the same atoms of each slab alone, for up to three pairs of endings. The values are those of the pair with the highest work of separation less the cost of its two cuts, which is the potential's less what the bare slabs gain in DFT. Band edges are those of the unstrained bulk crystals in HSE06, plus any spin–orbit shift from r²SCAN in VASP, lined up by the atoms' potentials in each slab's middle, and followed to the interface along any field there.", "check_against_measurements": {"summary": "The valence offsets were compared with published measurements on 103 pairs, whatever face was measured, and the conduction offsets on 40, many of them derived from measured gaps. They were 0.91 and 0.93 eV off (root mean square). Half of the valence offsets were within 0.38 eV, but 19 missed by over 1 eV, and the worst by 3.9 eV. Sorted afterwards, those with a face that is said to be made neutral by a partly filled plane, or with a warning of a field, did no better than predicting no change, and those with a gap of over 6 eV were about 1.2 eV off. The work and the dipole are unchecked. About a fifth of the library was added after this comparison: most of its magnets, ordered alloys and semimetals, every crystal of over 24 atoms, and those with Pr, Nd or a noble gas.", "properties": {"valence offset": {"bar": "missed, with a mean error in a change of 0.92 eV, against a bar of 0.35 and 1.76 for predicting no change", "least_change_taken_as_resolved": "0.95 eV"}, "conduction offset": {"bar": "missed, with a mean error in a change of 0.70 eV, against a bar of 0.35 and 1.42 for predicting no change", "least_change_taken_as_resolved": "0.95 eV"}}}, "known_limit": "Our DFT code often warns that a k-mesh, which is shifted off Γ, lacks the crystal's symmetry. For 107 bulk crystals with that warning, the HSE06 gaps were within 0.1 eV of VASP's. Its effect on the slabs is untested.", "warnings": ["Nothing tests how far the two crystals would react in time, or whether this interface could be grown. Other faces, endings or oxygen contents can give very different values."], "caution": "Some of these results are doubtful; see the notes after them.", "substrate": {"formula": "Ga2O3", "space_group": "R-3c", "lattice_lengths_A": [4.985, 4.985, 13.421], "face": "(0001)", "cells_in_the_ending": 1, "outer_planes_before_relaxing": "Ga, O₃ at 0.8 Å, Ga at 1.6 Å, Ga at 2.2 Å", "on_the_relaxed_bare_face": "each element's outermost atom lies at a depth of 0.0 Å for Ga and 0.1 Å for O", "hse06_gap_eV": 4.63, "r2scan_rvv10_gap_without_spin_orbit_coupling_eV": 3.53, "spin_orbit_coupling_included": true, "bare_ionisation_energy_eV": 7.95, "bare_electron_affinity_eV": 3.31}, "film": {"formula": "Li2Se", "space_group": "Fm-3m", "lattice_lengths_A": [5.954, 5.954, 5.954], "face": "(111)", "cells_in_the_ending": 1, "outer_planes_before_relaxing": "Li, Se at 0.9 Å, Li at 1.7 Å", "on_the_relaxed_bare_face": "each element's outermost atom lies at a depth of 0.0 Å for Li and 0.6 Å for Se", "note": "The lattice lengths are the unstrained crystal's, and the bare levels the strained film's.", "hse06_gap_eV": 3.68, "r2scan_rvv10_gap_without_spin_orbit_coupling_eV": 3.4, "spin_orbit_coupling_included": true, "bare_ionisation_energy_eV": 5.1, "bare_electron_affinity_eV": 1.42}, "fit": "4 cells of Li₂Se(111) on 3 of Ga₂O₃(0001), with [01-1] along [10-10], in 64.6 Å² and 192 atoms; the film is strained by +2.5% and +2.5% in the plane and −0.9% along its normal", "values": {"valence_offset_eV": 1.78, "conduction_offset_eV": 0.83, "work_of_separation_J_per_m2": 1.38, "shortest_distance_across_A": 1.89, "interface_dipole_eV": -1.06, "alignment": "staggered (type II), with the lower conduction edge in Ga₂O₃ and the higher valence edge in Li₂Se"}, "standard_errors": {}, "definitions": {"valence_offset_eV": "The film's valence edge less the substrate's.", "conduction_offset_eV": "The film's conduction edge less the substrate's.", "work_of_separation_J_per_m2": "The energy to part the interface into two relaxed slabs, with the film still strained.", "shortest_distance_across_A": "The shortest distance between an atom of the substrate and one of the film.", "interface_dipole_eV": "How far joining raises the film's levels against the substrate's, from where a common vacuum level puts them."}, "search": ["the learned potential PET-MAD, with D3's dispersion, relaxed 32 placings, and has a work of separation of 1.45 J/m² for this one", "Ga₂O₃ ends, before relaxing and in one cell of its face, in Ga, O₃ at 0.8 Å, Ga at 1.6 Å, Ga at 2.2 Å", "Li₂Se ends, before relaxing and in one cell of its face, in Li, Se at 0.9 Å, Li at 1.7 Å"], "other_endings": [], "bonding": "shortest distance across 1.89 Å (Li–O, the film's atom first); contacts within 1.17 times their covalent radii and 0.7 Å of both atoms' shortest: Li–O 13.9 per nm² at 1.89–2.05 Å, Se–Ga 4.6 per nm² at 2.47 Å, Li–Ga 6.2 per nm² at 2.59–2.69 Å", "structure": {"cell_A": [[0.0, 8.635, 0.0], [-7.478, -4.318, 0.0], [0.0, 0.0, 50.4]], "symbols": "Ga O O O Ga Ga O O O Ga Ga O O O Ga Ga O O O Ga Ga O O O Ga Ga O O O Ga Ga O O O Ga Ga O O O Ga Ga O O O Ga Ga O O O Ga Ga O O O Ga Ga O O O Ga Ga O O O Ga Ga O O O Ga Ga O O O Ga Ga O O O Ga Ga O O O Ga Ga O O O Ga Ga O O O Ga Ga O O O Ga Ga O O O Ga Ga O O O Ga Ga O O O Ga Ga O O O Ga Li Se Li Li Se Li Li Se Li Li Se Li Li Se Li Li Se Li Li Se Li Li Se Li Li Se Li Li Se Li Li Se Li Li Se Li Li Se Li Li Se Li Li Se Li Li Se Li Li Se Li Li Se Li Li Se Li Li Se Li Li Se Li Li Se Li Li Se Li Li Se Li", "substrate_atoms": 120, "positions_from_the_learned_potential_A": [[-4.99, 2.88, 7.04], [-3.22, 2.94, 7.17], [-5.92, 4.38, 7.17], [-0.83, 1.32, 7.17], [-2.49, 1.44, 8.06], [-2.49, 4.32, 8.41], [-1.73, 2.78, 9.41], [-4.03, 1.43, 9.41], [-1.72, 0.11, 9.41], [-4.99, 2.88, 10.27], [-2.49, 1.44, 10.83], [-5.74, 1.57, 11.66], [-3.47, 2.88, 11.66], [-5.74, 4.19, 11.66], [-2.49, 4.32, 12.49], [-4.99, 2.88, 13.07], [-4.23, 1.31, 13.9], [-4.01, 4.32, 13.9], [-1.74, 3.01, 13.9], [-2.49, 1.44, 14.72], [-2.49, 4.32, 15.31], [-3.25, 0.13, 16.13], [-0.98, 1.44, 16.13], [-3.25, 2.75, 16.13], [-4.99, 2.88, 16.96], [-2.49, 1.44, 17.55], [-4.23, 4.19, 18.39], [-6.5, 2.89, 18.39], [-4.23, 1.58, 18.37], [-2.49, 4.32, 19.18], [-4.98, 2.89, 19.78], [-3.24, 3.0, 20.63], [-5.95, 4.33, 20.66], [-0.77, 1.32, 20.66], [-2.5, 1.41, 21.48], [-2.49, 4.32, 21.95], [-1.77, 2.84, 22.99], [-3.99, 1.36, 22.77], [-1.73, 0.04, 22.87], [-4.89, 2.81, 23.46], [-0.0, 2.88, 7.04], [-5.71, -1.38, 7.17], [-0.94, 4.38, 7.17], [-3.32, 5.63, 7.17], [-4.99, 5.76, 8.06], [-4.99, 0.0, 8.41], [-4.22, -1.54, 9.41], [-6.53, -2.88, 9.41], [-4.21, 4.42, 9.41], [-0.0, 2.88, 10.27], [-4.99, -2.88, 10.83], [-0.76, 1.57, 11.66], [-5.97, -1.44, 11.66], [-0.76, 4.19, 11.66], [-4.99, -0.0, 12.49], [-0.0, 2.88, 13.07], [-6.72, -3.01, 13.9], [-6.5, -0.0, 13.9], [-4.23, -1.31, 13.9], [-4.99, 5.76, 14.72], [-4.99, -0.0, 15.31], [-5.74, 4.45, 16.13], [-3.47, 5.76, 16.13], [-5.74, -1.57, 16.13], [-0.0, 2.88, 16.96], [-4.99, 5.76, 17.55], [-6.73, -0.13, 18.36], [-1.51, 2.87, 18.39], [-6.73, -2.76, 18.39], [-4.99, 0.0, 19.14], [-0.01, 2.87, 19.78], [-5.75, -1.32, 20.57], [-0.97, 4.33, 20.63], [-3.26, 5.63, 20.63], [-5.01, -2.85, 21.47], [-4.98, 0.0, 21.91], [-4.3, -1.54, 22.77], [-6.57, -2.84, 22.88], [-4.13, 4.43, 22.99], [-7.47, -1.32, 23.46], [-2.49, 7.2, 7.04], [-0.73, 7.26, 7.17], [-3.43, 0.06, 7.17], [-5.82, 1.32, 7.17], [-0.0, 5.76, 8.06], [-0.0, 0.0, 8.41], [-6.71, 2.78, 9.41], [-1.54, 5.75, 9.41], [-6.7, 0.11, 9.41], [-2.49, -1.44, 10.27], [-0.0, 5.76, 10.83], [-3.25, 5.89, 11.66], [-0.98, 7.2, 11.66], [-3.25, -0.13, 11.66], [-0.0, 8.64, 12.49], [-2.49, 7.2, 13.07], [-1.74, 5.63, 13.9], [-1.51, -0.0, 13.9], [-6.72, 3.01, 13.9], [-0.0, 5.76, 14.72], [-0.0, 8.64, 15.31], [-0.76, 4.45, 16.13], [-5.97, 1.44, 16.13], [-0.76, 7.07, 16.13], [-2.49, 7.2, 16.96], [-0.0, 5.76, 17.55], [-1.72, -0.13, 18.39], [-4.0, -1.45, 18.37], [-1.73, 5.89, 18.39], [-7.48, 4.32, 19.22], [-2.48, 7.19, 19.78], [-0.75, 7.31, 20.66], [-3.46, -0.0, 20.56], [-5.74, 1.33, 20.57], [-7.44, 1.45, 21.47], [-7.48, -4.32, 22.09], [-6.65, 2.8, 22.88], [-1.57, 5.69, 22.99], [-6.66, 0.18, 22.77], [-2.6, -1.48, 23.46], [-0.0, 0.01, 43.36], [-6.23, -2.15, 42.75], [-1.25, 2.18, 41.88], [-6.24, -2.15, 40.18], [-1.25, 2.17, 39.33], [-0.01, 0.01, 38.51], [-1.25, 2.17, 36.78], [-0.01, 0.01, 35.94], [-6.24, -2.14, 35.1], [-0.01, 0.01, 33.37], [-6.24, -2.14, 32.53], [-1.25, 2.17, 31.7], [-6.24, -2.15, 29.97], [-1.31, 2.16, 29.17], [-0.0, 0.01, 28.28], [-1.23, 1.97, 26.62], [-0.0, 0.01, 25.81], [-5.12, -2.87, 24.07], [-3.74, 2.17, 43.36], [-2.49, 4.33, 42.75], [-4.99, 4.34, 41.88], [-2.5, 4.33, 40.18], [-4.99, 4.33, 39.33], [-3.75, 2.17, 38.51], [-4.99, 4.33, 36.78], [-3.75, 2.17, 35.94], [-2.5, 4.33, 35.1], [-3.75, 2.17, 33.37], [-2.5, 4.33, 32.53], [-4.99, 4.33, 31.7], [-2.5, 4.33, 29.97], [-4.98, 4.38, 29.17], [-3.83, 2.22, 28.31], [-5.17, 4.4, 26.62], [-4.01, 2.37, 25.75], [-2.49, 4.32, 24.6], [-0.0, 4.33, 43.36], [-6.23, 2.17, 42.75], [-1.25, 6.5, 41.88], [-6.24, 2.17, 40.18], [-1.25, 6.49, 39.33], [-0.01, 4.33, 38.51], [-1.25, 6.49, 36.78], [-0.01, 4.33, 35.94], [-6.24, 2.17, 35.1], [-0.01, 4.33, 33.37], [-6.24, 2.17, 32.53], [-1.25, 6.49, 31.7], [-6.24, 2.17, 29.97], [-1.21, 6.45, 29.17], [-0.01, 4.23, 28.31], [-1.09, 6.61, 26.62], [-0.05, 3.99, 25.75], [-7.41, 1.55, 24.07], [-3.74, -2.15, 43.36], [-2.49, 0.01, 42.75], [-4.99, 0.02, 41.88], [-2.5, 0.01, 40.18], [-4.99, 0.01, 39.33], [-3.75, -2.14, 38.51], [-4.99, 0.01, 36.78], [-3.75, -2.14, 35.94], [-2.5, 0.01, 35.1], [-3.75, -2.15, 33.37], [-2.5, 0.01, 32.53], [-4.99, 0.01, 31.7], [-2.5, 0.01, 29.97], [-4.99, 0.01, 29.1], [-3.66, -2.1, 28.32], [-4.99, 0.01, 26.31], [-3.43, 6.61, 25.75], [-2.42, 1.32, 24.08]], "relaxed_positions_A": [[-4.99, 2.88, 7.04], [-3.22, 2.94, 7.17], [-5.92, 4.38, 7.17], [-0.83, 1.32, 7.17], [-2.49, 1.44, 8.06], [-2.49, 4.32, 8.41], [-1.73, 2.78, 9.41], [-4.03, 1.43, 9.41], [-1.72, 0.11, 9.41], [-4.99, 2.88, 10.27], [-2.49, 1.44, 10.83], [-5.74, 1.57, 11.66], [-3.47, 2.88, 11.66], [-5.74, 4.19, 11.66], [-2.49, 4.32, 12.49], [-4.99, 2.88, 13.07], [-4.23, 1.31, 13.9], [-4.01, 4.32, 13.9], [-1.74, 3.01, 13.9], [-2.49, 1.44, 14.72], [-2.49, 4.32, 15.31], [-3.25, 0.13, 16.13], [-0.98, 1.44, 16.13], [-3.25, 2.75, 16.13], [-4.99, 2.88, 16.96], [-2.49, 1.44, 17.55], [-4.23, 4.19, 18.37], [-6.5, 2.89, 18.37], [-4.23, 1.58, 18.35], [-2.49, 4.32, 19.17], [-4.99, 2.89, 19.78], [-3.24, 3.0, 20.61], [-5.95, 4.34, 20.63], [-0.78, 1.32, 20.64], [-2.5, 1.41, 21.47], [-2.49, 4.32, 21.93], [-1.77, 2.83, 22.95], [-4.0, 1.37, 22.75], [-1.74, 0.05, 22.85], [-4.9, 2.82, 23.46], [-0.0, 2.88, 7.04], [-5.71, -1.38, 7.17], [-0.94, 4.38, 7.17], [-3.32, 5.63, 7.17], [-4.99, 5.76, 8.06], [-4.99, 0.0, 8.41], [-4.22, -1.54, 9.41], [-6.53, -2.88, 9.41], [-4.21, 4.42, 9.41], [-0.0, 2.88, 10.27], [-4.99, -2.88, 10.83], [-0.76, 1.57, 11.66], [-5.97, -1.44, 11.66], [-0.76, 4.19, 11.66], [-4.99, 0.0, 12.49], [0.0, 2.88, 13.07], [-6.72, -3.01, 13.9], [-6.5, 0.0, 13.9], [-4.23, -1.31, 13.9], [-4.99, 5.76, 14.72], [-4.99, 0.0, 15.31], [-5.74, 4.45, 16.13], [-3.47, 5.76, 16.13], [-5.74, -1.57, 16.13], [0.0, 2.88, 16.96], [-4.99, 5.76, 17.55], [-6.73, -0.13, 18.35], [-1.52, 2.88, 18.37], [-6.73, -2.76, 18.37], [-4.99, 0.0, 19.14], [-0.01, 2.87, 19.78], [-5.75, -1.32, 20.54], [-0.97, 4.33, 20.6], [-3.27, 5.63, 20.61], [-5.01, -2.85, 21.47], [-4.99, 0.0, 21.9], [-4.29, -1.54, 22.75], [-6.57, -2.83, 22.85], [-4.14, 4.43, 22.95], [-7.47, -1.33, 23.46], [-2.49, 7.2, 7.04], [-0.73, 7.26, 7.17], [-3.43, 0.06, 7.17], [-5.82, 1.32, 7.17], [-0.0, 5.76, 8.06], [-0.0, 0.0, 8.41], [-6.71, 2.78, 9.41], [-1.54, 5.75, 9.41], [-6.7, 0.11, 9.41], [-2.49, -1.44, 10.27], [-0.0, 5.76, 10.83], [-3.25, 5.89, 11.66], [-0.98, 7.2, 11.66], [-3.25, -0.13, 11.66], [0.0, 8.64, 12.49], [-2.49, 7.2, 13.07], [-1.74, 5.63, 13.9], [-1.51, 0.0, 13.9], [-6.72, 3.01, 13.9], [0.0, 5.76, 14.72], [0.0, 8.64, 15.31], [-0.76, 4.45, 16.13], [-5.97, 1.44, 16.13], [-0.76, 7.07, 16.13], [-2.49, 7.2, 16.96], [0.0, 5.76, 17.55], [-1.72, -0.13, 18.37], [-4.0, -1.44, 18.35], [-1.73, 5.88, 18.37], [-7.48, 4.32, 19.22], [-2.48, 7.19, 19.78], [-0.75, 7.3, 20.63], [-3.46, 0.0, 20.54], [-5.75, 1.32, 20.54], [-7.45, 1.45, 21.47], [-7.48, -4.32, 22.08], [-6.65, 2.79, 22.85], [-1.57, 5.69, 22.95], [-6.66, 0.17, 22.75], [-2.59, -1.48, 23.46], [-0.0, 0.01, 43.39], [-6.23, -2.15, 42.78], [-1.25, 2.17, 41.91], [-6.23, -2.15, 40.21], [-1.25, 2.16, 39.36], [-0.01, 0.01, 38.54], [-1.25, 2.17, 36.81], [-0.01, 0.01, 35.97], [-6.24, -2.15, 35.13], [-0.01, 0.01, 33.4], [-6.24, -2.15, 32.56], [-1.25, 2.17, 31.72], [-6.24, -2.15, 29.99], [-1.31, 2.15, 29.17], [-0.0, 0.01, 28.3], [-1.23, 1.96, 26.64], [-0.0, 0.01, 25.79], [-5.12, -2.88, 24.06], [-3.74, 2.17, 43.39], [-2.49, 4.32, 42.78], [-4.99, 4.33, 41.91], [-2.5, 4.32, 40.21], [-4.99, 4.32, 39.36], [-3.74, 2.17, 38.54], [-4.99, 4.33, 36.81], [-3.74, 2.17, 35.97], [-2.5, 4.33, 35.13], [-3.74, 2.17, 33.4], [-2.5, 4.33, 32.56], [-4.99, 4.33, 31.72], [-2.5, 4.33, 29.99], [-4.97, 4.38, 29.17], [-3.82, 2.22, 28.34], [-5.18, 4.4, 26.64], [-4.02, 2.38, 25.72], [-2.49, 4.32, 24.63], [-0.0, 4.33, 43.39], [-6.23, 2.17, 42.78], [-1.25, 6.49, 41.91], [-6.23, 2.16, 40.21], [-1.25, 6.48, 39.36], [-0.01, 4.33, 38.54], [-1.25, 6.48, 36.81], [-0.01, 4.33, 35.97], [-6.24, 2.17, 35.13], [-0.01, 4.33, 33.4], [-6.24, 2.17, 32.56], [-1.25, 6.49, 31.72], [-6.24, 2.17, 29.99], [-1.21, 6.44, 29.17], [-0.01, 4.23, 28.34], [-1.08, 6.61, 26.64], [-0.05, 3.97, 25.72], [-7.42, 1.56, 24.06], [-3.74, -2.15, 43.39], [-2.49, 0.01, 42.78], [-4.99, 0.01, 41.91], [-2.5, 0.0, 40.21], [-4.99, 0.01, 39.36], [-3.74, -2.15, 38.54], [-4.99, 0.01, 36.81], [-3.74, -2.15, 35.97], [-2.5, 0.01, 35.13], [-3.74, -2.15, 33.4], [-2.5, 0.01, 32.56], [-4.99, 0.01, 31.72], [-2.5, 0.01, 29.99], [-4.99, 0.01, 29.08], [-3.66, -2.11, 28.34], [-4.99, 0.0, 26.34], [-3.41, 6.62, 25.72], [-2.42, 1.33, 24.06]], "largest_force_eV_per_A": 0.065}, "notes_on_the_results": {"warnings": ["The joined cell has rearranged, moving an atom of Li in Li₂Se by 1.6 Å, and another search could end elsewhere."]}, "run_times": ["structure search with the learned potential PET-MAD and D3 (192 atoms): 846 s on 16 vCPUs (AMD EPYC).", "r²SCAN+rVV10 potentials and edges of a bulk crystal in our DFT code, 2 runs (3 to 10 atoms): 5 to 9 s each on 16 vCPUs (AMD EPYC).", "HSE06 band edges of a bulk crystal in our DFT code, 2 runs (3 to 10 atoms): 5 to 7 s each on 16 vCPUs (AMD EPYC).", "r²SCAN+rVV10 relaxation of a slab in our DFT code, 3 runs (72 to 192 atoms): 40 to 400 s each on 16 vCPUs (AMD EPYC).", "r²SCAN+rVV10 single point of a slab in our DFT code, 3 runs (72 to 192 atoms): 101 to 336 s each on 16 vCPUs (AMD EPYC, Intel Xeon)."]}